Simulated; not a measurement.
{"formula": "Ba2Zn5In", "space_group": "Cmcm", "property": "Bader charges", "method": {"name": "r²SCAN, with Bader's analysis of the density", "program": "our DFT code", "known_error": "In our tests on over 100 crystals, our DFT code's and VASP's mean charges of an element differed by 0.01 e in the median, and by about 0.3 e at most, in perchlorates, where our DFT code's match a calculation with all the electrons."}, "notes": ["Sites are numbered by element in the order of the structure's list, and are given only where an element's atoms differ by 0.05 e or more.", "A Bader charge is not an oxidation state: in a salt it's usually smaller, and in an alloy it also counts how the atoms share the space.", "Our own script averages the atoms' charges, and gives any maximum of the density on a bond between two like atoms of a non-metal or metalloid to those atoms.", "Electrons between the atoms, as in an electride, count as an atom's unless the density has a maximum there."], "values": {"mean_charges_e": {"Ba": 1.19, "Zn": -0.34, "In": -0.68}, "charges_of_unlike_sites_e": {"Zn1": -0.22, "Zn2": -0.36, "Zn3": -0.38}, "mean_basin_volumes_Å3": {"Ba": 27.9, "Zn": 22.5, "In": 35.1}}, "structure": {"cell": {"a": 4.624, "b": 18.319, "c": 9.614}, "sites": [["Ba", "4a", 0, 0, 0], ["Ba", "4c", 0, 0.2156, 0.25], ["Zn", "4c", 0, 0.4057, 0.25], ["Zn", "8f", 0, 0.1693, 0.6139], ["Zn", "8f", 0, 0.3527, 0.5023], ["In", "4c", 0, 0.5651, 0.25]], "relaxed_in": "r²SCAN", "starting_structure": "a guess, made by putting other elements into a known structure and scaling its cell"}, "ground_state": {"method": "r²SCAN", "program": "our DFT code", "energy_above_hull_meV_per_atom": 112, "magnetic_order": "none"}, "run_times": {"this_property": ["Our DFT code, r²SCAN single point with Bader charges (16 atoms, 270 k-points): 31 s on 16 vCPUs (Intel Xeon)."]}}